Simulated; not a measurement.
{"formula": "Fr2Pa2S5", "space_group": "Cmce", "property": "Bader charges", "method": {"name": "r²SCAN+rVV10, with Bader's analysis of the density", "program": "our DFT code", "known_error": "In our tests on over 100 crystals, our DFT code's and VASP's mean charges of an element differed by 0.01 e in the median, and by about 0.3 e at most, in perchlorates, where our DFT code's match a calculation with all the electrons."}, "notes": ["A Bader charge is not an oxidation state: in a salt it's usually smaller, and in an alloy it also counts how the atoms share the space.", "Our own script averages the atoms' charges, and gives any maximum of the density on a bond between two like atoms of a non-metal or metalloid to those atoms.", "The values leave out spin–orbit coupling.", "The remaining notes are on the crystal's structure and ground state.", "Nearly all the compounds of Fr from which the hull is built are copies of like elements' compounds, so a missing competing phase is likelier than usual.", "Few compounds of Pa have been made, so a missing competing phase is likelier than usual.", "A partly filled 5f shell has several states in r²SCAN, and a calculation can end in one that is up to 0.1 eV per atom above the lowest, with another gap and another ranking of the magnetic orders.", "r²SCAN puts the filled 5f levels of protactinium too high and the empty ones too low, so the real gap may be much wider than r²SCAN's.", "The ground state's two gaps alone don't show whether spin–orbit coupling has inverted the bands.", "r²SCAN+rVV10 can choose the wrong magnetic order, or give one to a crystal that really has none."], "caution": "The crystal's structure or ground state is in some doubt; see the notes after the results.", "values": {"mean_charges_e": {"Fr": 0.8, "Pa": 2.17, "S": -1.19}, "mean_basin_volumes_Å3": {"Fr": 39.2, "Pa": 19.2, "S": 27.1}}, "structure": {"cell": {"a": 17.151, "b": 7.669, "c": 7.675}, "sites": [["Fr", "8d", 0.2094, 0, 0], ["Pa", "8f", 0, 0.1603, 0.3397], ["S", "4a", 0, 0, 0], ["S", "16g", 0.1003, 0.1448, 0.6446]], "relaxed_in": "r²SCAN+rVV10", "starting_structure": "a guess, made by putting other elements into another crystal's structure, with its cell estimated from like compounds, by learned potentials and a fit to DFT's volumes"}, "ground_state": {"method": "r²SCAN+rVV10", "program": "our DFT code", "energy_above_hull_meV_per_atom": 0, "magnetic_order": "ferromagnetic", "kind_of_order_is_decided_in_this_method": false}, "notes_on_the_results": {"notes": ["The remaining notes are on the crystal's structure and ground state.", "The ground state's moments on protactinium are the spins alone, without the orbital moments that spin–orbit coupling brings. The real moments on protactinium, and their order, may be quite different, or they may vanish.", "The magnetic order is undecided, since the lowest states are too close to rank with confidence."]}, "run_times": {"this_property": ["Our DFT code, r²SCAN+rVV10 single point with Bader charges (18 atoms, 144 k-points, spin-polarised): 1.9 min on 16 vCPUs (Intel Xeon)."]}}